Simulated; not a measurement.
{"formula": "YPu4O10", "space_group": "I4/m", "property": "orbital make-up of the electronic states", "method": {"name": "r²SCAN+U (U = 1 eV on Pu), with Löwdin's projections of the states", "program": "dft", "known_error": "We haven't tested it with a U on an f shell, and without a U another choice of orbitals often changes a share by 10 to 60% of itself, and typically moves a centre by 0.1 eV, or by 0.3 for an early metal's d and 0.7 for a metal's p."}, "notes": ["The DFT code projects the states on free atoms' orbitals, made orthogonal by Löwdin's method, and our own script averages over energy, so counts and shares are approximate.", "A shell's centre is the mean energy of the middle 80% of its filled states, over all its element's atoms, and its marks are the means around their 10% and 90% points. Its count includes its share of the bonds, so a formally empty shell has one too.", "What a shell has below the lowest energy that is counted, as in the 2s bands of N, O and F, is left out, so its count can be short.", "Energies are from the Fermi level, and states are counted down to −12 eV. A shell may have gaps between its marks, so its centre is a mean and needn't be a level. Weight in a distant band can pull a mark far out, and the centre too.", "The U lowers the filled states of the shell that it acts on and raises the empty ones, so these figures depend on its size.", "In reality the 5f states of Pu are much changed by spin–orbit coupling and by correlation, which are left out, so their figures are only a rough guide.", "Densities of states are of both spins, and are converged to about 5%, except beside narrow peaks and in dips. Those at the Fermi level are averaged over about 0.1 eV, so beside a steep edge they take in its tail.", "The rest of the states lies in shells that aren't named, such as most elements' outer s, or in no orbital, as between the atoms. Most metals' empty p shells aren't projected on, so their neighbours' counts and shares take in part of that weight.", "The d shells of Y and Pu are wide enough to take in part of the neighbours' states, so their weight in the filled states and at the Fermi level can be too high.", "The remaining notes are on the crystal's structure and ground state.", "r²SCAN+U can choose the wrong magnetic order, or give one to a crystal that really has none."], "caution": "The crystal's structure or ground state is in some doubt; see the notes after the results.", "values": {"filled_shells": {"Y 4d": {"electrons_per_atom": 1.1, "centre_eV": -3.56, "lower_mark_eV": -4.8, "upper_mark_eV": -1.8}, "Pu 6d": {"electrons_per_atom": 1.3, "centre_eV": -4.05, "lower_mark_eV": -5.0, "upper_mark_eV": -2.3}, "Pu 5f": {"electrons_per_atom": 4.7, "centre_eV": -1.78, "lower_mark_eV": -3.6, "upper_mark_eV": -0.7}, "O 2p": {"electrons_per_atom": 4.7, "centre_eV": -3.02, "lower_mark_eV": -4.7, "upper_mark_eV": -1.4}}, "states_at_the_fermi_level_per_eV_per_atom": 0.26, "mean_states_per_eV_per_atom_in_ranges_from_the_fermi_level": {"−1.5 to 0 eV": 0.64, "−0.3 to 0 eV": 0.26, "0 to 0.3 eV": 0.15, "0 to 1.5 eV": 0.2}, "shares_at_the_fermi_level_percent": {"Pu 5f": 51, "O 2p": 44, "Pu 6d": 1, "Y 4d": 1, "the rest": 4}, "states_at_the_fermi_level_per_eV_per_atom_of_its_element": {"Y 4d": 0.028, "Pu 6d": 0.013, "Pu 5f": 0.49, "O 2p": 0.17}}, "structure": {"cell": {"a": 8.475, "c": 5.405}, "sites": [["Y", "2a", 0, 0, 0], ["Pu", "8h", 0.2002, 0.3988, 0], ["O", "4d", 0, 0.5, 0.25], ["O", "16i", 0.0997, 0.2042, 0.2527]], "relaxed_in": "r²SCAN+U (U = 1 eV on Pu)", "starting_structure": "a guess, made by putting other elements into another crystal's structure, and relaxing or resizing it with learned potentials"}, "ground_state": {"method": "r²SCAN+U", "program": "dft", "energy_above_hull_meV_per_atom": 9, "magnetic_order": "ferromagnetic"}, "notes_on_the_results": {"notes": ["Within 1.5 eV of the Fermi level the density of states, per eV and atom and averaged over about 0.1 eV, is highest (1.44) at the lower end of that range. Unaveraged, it is under 0.002, as in a gap or a very light band, from about +0.78 to +1.03 eV.", "The remaining notes are on the crystal's structure and ground state.", "The ground state's moments on plutonium are the spins alone, without the orbital moments that spin–orbit coupling brings. The real moments on plutonium, and their order, may be quite different, or they may vanish.", "The electrons with a U may settle in several states, and this is the lowest that a search found in this cell.", "The ground state's Fermi level lies about 0.7 eV below a gap of about 0.3 eV, with 1 hole between them for every 15 atoms.", "The crystal comes out as a metal with its U, which suits insulators: a U favours moments, and an order of charges or orbitals that would open a gap can be missed."]}, "run_times": {"this_property": ["r²SCAN+U single point with density of states (15 atoms, 8×8×8 k-mesh, 15×15×15 k-mesh for the density of states, spin-polarised): 66 s on 16 vCPUs (AMD EPYC)."]}}